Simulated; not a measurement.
{"property": "how strain changes a point defect's energies", "host": "silicon", "formula": "Si", "defect": "S on a site of Si paired with an interstitial F", "symbol": "S_Si–F_i", "method": "Plane-wave PAW DFT, in a supercell of 256 sites with one k-point away from Γ, Gaussian smearing of 0.01 eV and no symmetry, at 0 K and without vibrations, dispersion or spin–orbit coupling. Each charge starts from its own lowest site, structure and spin, which a search of many sites, rebonded shapes and random moves had found in r²SCAN and HSE06, without strain and with an older build. Other low shapes or spins were tried again here, and any that came lower was taken. HSE06 relaxed the atoms to 0.005 eV/Å without strain, and to 0.01 at each strain of the series. DD-r²SCAN and r²SCAN each moved the atoms again, without strain. Each method has its own lattice and elastic constants, and its cutoff's middle is 510 eV in HSE06, 570 eV in DD-r²SCAN and 570 eV in r²SCAN. DD-r²SCAN is a dielectric-dependent global hybrid on r²SCAN, whose 8.5% of exact exchange is the inverse of r²SCAN's optical permittivity. G₀W₀ gives only the slope of the host's gap, on r²SCAN's orbitals and lattice and among 6×6×6 k-points, and warned that its gap or screening isn't converged. Each relaxed cell was searched for lower electronic states, with an open shell's net spin held. A strained one starts from the unstrained structure and magnetic order, so another form may come lower under strain. Dipoles come from the stress less the perfect supercell's, averaged over the defect's own symmetry. Charged formation energies have Kumagai and Oba's correction, with r²SCAN's static permittivity and its slope in the strain. Their dipoles take the band edge's own slope, in place of the program's estimated offset.", "known_error": "Against measurements, and as a share of their mean size, HSE06 missed the volumes of 12 dopants in Si, Ge, GaAs and diamond by 20% on average, the pressure shifts of 16 levels in Si, Ge, GaAs and InP by 19%, and the traceless dipoles of 6 defects in Si and diamond by 26%, with every clear sign right. Most of those levels' shifts are largely the band's own. No other host was checked, and so no oxide or nitride.", "definitions": "Strain and stress are positive in tension. The conventional cell's a lies along x and its b in the plane of x and y, and tensors are listed as xx, yy, zz, yz, xz and xy. The elastic dipole is minus the formation energy's slope in the strain, with the atoms' chemical potentials fixed. The relaxation volume is that energy's slope in the pressure, where 1 Å³ is 6.24 meV/GPa. It's the crystal's change of volume at a fixed number of sites. An atom's listed neighbours are only its nearest, and may leave out bonds that are over about a tenth longer. A charged defect's values depend on where its electrons go, and have the Fermi level tied to the valence band's top unless they name the conduction band. Where a strain splits either edge, dipoles and slopes take its mean, while the series takes the highest valence state and the lowest conduction one. Under biaxial strain the crystal is a film on the named plane with a free face, and under uniaxial stress a bar along the named direction with free sides, both by linear elasticity. Planes or directions that are alike in HSE06 are listed apart where another method tells them apart. They may be alike only by chance. Otherwise that method's state has less symmetry, or a slight distortion was averaged away in HSE06, and then which of them is singled out is arbitrary. Slopes are for the printed orientation under each equivalent plane or direction. The series takes at each sign the one that lowers the energy most, as if the defect could turn. Each charge is oriented and turned by itself, so the difference of two charges' printed slopes needn't be a level's.", "notes": ["At a biaxial strain of -2% in HSE06, the charge +1 may have changed its form, as an atom moved 0.57 Å.", "At a biaxial strain of -1% in HSE06, the charge +1 may have changed its form, as an atom moved 0.43 Å.", "At a biaxial strain of +1% in HSE06, the charge +1 may have changed its form, as an atom moved 0.34 Å.", "At a biaxial strain of +2% in HSE06, the charge +1 may have changed its form, as an atom moved 0.46 Å.", "At a uniaxial strain of +1% in HSE06, the charge +1 may have changed its form, as an atom moved 0.34 Å.", "At a biaxial strain of -2% in HSE06, the charge 0 may have changed its form, as an atom moved 0.54 Å.", "At a biaxial strain of -1% in HSE06, the charge 0 may have changed its form, as an atom moved 0.41 Å.", "At a biaxial strain of +1% in HSE06, the charge 0 may have changed its form, as an atom moved 0.39 Å.", "At a biaxial strain of +2% in HSE06, the charge 0 may have changed its form, as an atom moved 0.53 Å.", "At a uniaxial strain of +1% in HSE06, the charge 0 may have changed its form, as an atom moved 0.37 Å."], "host_crystal": {"space_group": "Fd-3m", "a_b_c_Å": {"HSE06": [5.439, 5.439, 5.439], "DD-r²SCAN": [5.438, 5.438, 5.438], "r²SCAN": [5.444, 5.444, 5.444]}, "volume_per_atom_Å3": {"HSE06": 20.11, "DD-r²SCAN": 20.1, "r²SCAN": 20.17}, "bulk_modulus_GPa": {"HSE06": 98, "DD-r²SCAN": 99, "r²SCAN": 97}, "elastic_constants_in_HSE06_GPa": {"C11": 169, "C12": 63, "C44": 81}, "band_gap_eV": {"HSE06": 1.14, "DD-r²SCAN": 1.13, "r²SCAN": 0.77}, "gap_under_pressure_meV_per_GPa": {"HSE06": -17.8, "DD-r²SCAN": -17.0, "r²SCAN": -17.7, "G₀W₀": -15.4}, "dipole_to_add_per_unit_charge_for_the_conduction_band_in_HSE06_eV": [-1.7, -1.7, -1.7, 0.0, 0.0, 0.0]}, "states": [{"charge": 1, "net_spin_μB": 0, "structure_in_HSE06": {"point_group_within_0.04_Å": "3m", "in_words": "One F lies between the sites, with 1 Si at 1.61 Å. One S lies between the sites, with 3 Si at 2.29 Å and 1 F at 2.47 Å. A site of Si, which in the perfect crystal has 4 neighbours at a mean 2.35 Å, is empty, with 3 Si at 2.46 Å and 1 Si at 2.82 Å from its middle. The host's other largest moves are Si by 0.46 Å.", "nearest_atoms_Å": ["S -0.72 0.72 0.72", "F 0.71 -0.71 -0.70", "Si 1.64 -1.64 -1.64", "Si 1.32 1.46 1.46", "Si -1.46 1.46 -1.32", "Si -1.46 -1.32 1.46"]}, "elastic_dipole_eV": {"HSE06": [6.9, 6.9, 6.9, 6.7, -6.7, -6.7], "DD-r²SCAN": [7.0, 7.3, 6.8, 6.9, -6.6, -7.1], "r²SCAN": [7.0, 7.0, 7.0, 6.8, -6.8, -6.8]}, "relaxation_volume_Å3": {"HSE06": 11.3, "DD-r²SCAN": 11.4, "r²SCAN": 11.6}, "relaxation_volume_with_the_Fermi_level_at_the_conduction_band_Å3": {"HSE06": 8.5, "DD-r²SCAN": 8.7, "r²SCAN": 8.8}, "slopes_of_the_formation_energy": {"meV_per_%_of_biaxial_strain": {"(0 0 1), (0 1 0), (1 0 0)": {"HSE06": -87, "DD-r²SCAN": -89, "r²SCAN": -89}}, "meV_per_%_of_strain_under_uniaxial_stress": {"[1 1 0], [1 0 1], [0 1 -1]": {"HSE06": 31, "DD-r²SCAN": 31, "r²SCAN": 30}, "[1 -1 0], [1 0 -1], [0 1 1]": {"HSE06": -112, "DD-r²SCAN": -115, "r²SCAN": -113}}}}, {"charge": 0, "net_spin_μB": 1, "structure_in_HSE06": {"point_group_within_0.04_Å": "3m", "in_words": "One S lies between the sites, with 3 Si at 2.31 Å and 1 F at 2.46 Å. One F lies between the sites, with 1 Si at 1.61 Å. A site of Si, which in the perfect crystal has 4 neighbours at a mean 2.35 Å, is empty, with 3 Si at 2.47 to 2.48 Å and 1 Si at 2.83 Å from its middle. The host's other largest moves are Si by 0.47 Å.", "nearest_atoms_Å": ["S 0.71 0.71 -0.71", "F -0.70 -0.71 0.71", "Si -1.64 -1.64 1.64", "Si 1.47 1.48 1.33", "Si 1.47 -1.33 -1.47", "Si -1.34 1.48 -1.47"]}, "Bader_charges_and_volumes_in_HSE06": "S -1.23 e and 23.1 Å³; F -0.93 e and 14.5 Å³", "elastic_dipole_eV": {"HSE06": [5.8, 5.8, 5.8, -5.8, -5.8, 5.8], "DD-r²SCAN": [5.6, 6.5, 5.6, -6.4, -4.5, 6.4], "r²SCAN": [5.5, 6.4, 5.5, -6.2, -4.6, 6.2]}, "relaxation_volume_Å3": {"HSE06": 9.5, "DD-r²SCAN": 9.6, "r²SCAN": 9.6}, "slopes_of_the_formation_energy": {"meV_per_%_of_biaxial_strain": {"(0 0 1), (1 0 0)": {"HSE06": -73, "DD-r²SCAN": -80, "r²SCAN": -79}, "(0 1 0)": {"HSE06": -73, "DD-r²SCAN": -64, "r²SCAN": -63}}, "meV_per_%_of_strain_under_uniaxial_stress": {"[1 1 0], [0 1 -1]": {"HSE06": -96, "DD-r²SCAN": -105, "r²SCAN": -103}, "[1 -1 0], [0 1 1]": {"HSE06": 27, "DD-r²SCAN": 30, "r²SCAN": 29}, "[1 0 -1]": {"HSE06": -96, "DD-r²SCAN": -78, "r²SCAN": -78}, "[1 0 1]": {"HSE06": 27, "DD-r²SCAN": 18, "r²SCAN": 19}}}}], "levels": [{"transition": "(+1/0)", "above_the_valence_band_eV": {"HSE06": 1.09, "DD-r²SCAN": 1.0, "r²SCAN": 0.74}, "growth_of_its_distance_from_the_valence_band_meV_per_GPa": {"HSE06": -11, "DD-r²SCAN": -12, "r²SCAN": -12}, "growth_of_its_distance_from_the_conduction_band_meV_per_GPa": {"HSE06": -6, "DD-r²SCAN": -5, "r²SCAN": -5}}], "agreement_of_the_methods": "Each of the defect's volumes and slopes has 3 methods. Of the 14 that aren't close to zero, they agree on every sign, and their range is a median 8% of the largest size. They agree on the order of the charges' volumes.", "series_in_HSE06": {"hydrostatic_pressure": {"volume_change_%": [-1.5, 0.0, 1.5], "pressure_GPa": [1.52, 0.0, -1.42], "band_gap_eV": [1.109, 1.136, 1.162], "charge_+1": {"change_in_formation_energy_meV": [104, 0, -104], "the_same_at_the_conduction_band_meV": [77, 0, -78], "mean_distance_from_F_to_its_1_nearest_Si_Å": [1.613, 1.613, 1.614], "mean_distance_from_S_to_its_3_nearest_Si_Å": [2.281, 2.292, 2.304]}, "charge_0": {"change_in_formation_energy_meV": [86, 0, -88], "mean_distance_from_S_to_its_3_nearest_Si_Å": [2.298, 2.311, 2.324], "mean_distance_from_F_to_its_1_nearest_Si_Å": [1.609, 1.609, 1.609]}, "(+1/0)_above_the_valence_band_eV": [1.072, 1.09, 1.106]}, "biaxial_strain_on_(0 0 1)_unless_another_is_named": {"strain_%": [-2.0, -1.0, 0.0, 1.0, 2.0], "stress_GPa": [-3.92, -1.9, 0.0, 1.8, 3.49], "volume_change_per_unit_strain": 1.26, "band_gap_eV": [0.89, 1.015, 1.136, 0.965, 0.8], "rise_of_the_valence_top_beyond_its_mean_slope_meV": [97, 46, 0, 86, 169], "what_spin–orbit_coupling_would_add_to_that_rise_meV": [0, 0, 0, -14, -15], "charge_+1": {"change_in_formation_energy_meV": [205, 112, 0, -18, -54], "the_same_at_the_conduction_band_meV": [-41, -10, 0, -189, -390], "mean_distance_from_F_to_its_1_nearest_Si_Å": [1.622, 1.619, 1.613, 1.617, 1.62], "mean_distance_from_S_to_its_3_nearest_Si_Å": [2.273, 2.282, 2.292, 2.301, 2.311]}, "charge_0": {"change_in_formation_energy_meV": [40, 38, 0, -112, -273], "mean_distance_from_S_to_its_3_nearest_Si_Å": [2.291, 2.3, 2.311, 2.32, 2.326], "mean_distance_from_F_to_its_1_nearest_Si_Å": [1.618, 1.614, 1.609, 1.614, 1.617]}, "(+1/0)_above_the_valence_band_eV": [0.925, 1.017, 1.09, 0.996, 0.871], "notes": ["At -2%, -1%, +1% and +2%, (+1/0) lies in the conduction band, so the charge 0 isn't stable in the gap there, though the supercell holds it."]}, "uniaxial_stress_along_[1 1 0]_unless_another_is_named": {"strain_%": [-1.0, 0.0, 1.0], "stress_GPa": [-1.76, 0.0, 1.7], "volume_change_per_unit_strain": 0.59, "band_gap_eV": [1.027, 1.136, 1.048], "rise_of_the_valence_top_beyond_its_mean_slope_meV": [74, 0, 40], "what_spin–orbit_coupling_would_add_to_that_rise_meV": [-13, 0, -5], "charge_+1": {"direction": ["[1 1 0]", null, "[1 -1 0]"], "change_in_formation_energy_meV": [40, 0, -88], "the_same_at_the_conduction_band_meV": [-69, 0, -176], "mean_distance_from_F_to_its_1_nearest_Si_Å": [1.614, 1.613, 1.617], "mean_distance_from_S_to_its_3_nearest_Si_Å": [2.285, 2.292, 2.293]}, "charge_0": {"direction": ["[1 -1 0]", null, "[1 1 0]"], "change_in_formation_energy_meV": [-44, 0, -114], "mean_distance_from_S_to_its_3_nearest_Si_Å": [2.302, 2.311, 2.314], "mean_distance_from_F_to_its_1_nearest_Si_Å": [1.611, 1.609, 1.614]}, "(+1/0)_above_the_valence_band_eV": [1.006, 1.09, 1.064], "notes": ["At +1%, (+1/0) lies in the conduction band, so the charge 0 isn't stable in the gap there, though the supercell holds it."]}}, "run_times": ["HSE06 relaxation and search for lower states of the perfect supercell, in the DFT code (256 atoms): 48 s on one H200.", "HSE06 relaxation and search for lower states, in the DFT code, 2 runs (257 atoms): 75 to 84 s each on one H100.", "HSE06 relaxations and searches for lower states under strain of the perfect supercell, in the DFT code, 4 runs (256 atoms): 83 to 147 s each on one H200.", "HSE06 relaxations and searches for lower states under strain, in the DFT code, 2 runs (257 atoms): 439 to 510 s each on one H100.", "r²SCAN relaxation and search for lower states of the perfect supercell, in the DFT code (256 atoms): 229 s on 16 vCPUs (AMD EPYC).", "r²SCAN relaxation, in the DFT code, 2 runs (257 atoms): 156 to 281 s each on 16 vCPUs (AMD EPYC, Intel Xeon).", "DD-r²SCAN relaxation and search for lower states of the perfect supercell, in the DFT code (256 atoms): 62 s on one H200.", "DD-r²SCAN relaxation and search for lower states, in the DFT code, 2 runs (257 atoms): 77 to 108 s each on one H100.", "r²SCAN relaxation and search for lower states, in the DFT code, 2 runs (257 atoms): 283 to 584 s each on 16 vCPUs (AMD EPYC, Intel Xeon)."]}